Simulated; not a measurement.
{"reaction": "MoBr4 + Al(N(CH3)2)3 → Mo(N(CH3)2)Br3 + Al(N(CH3)2)2Br", "what": "Exchange of ligands in the gas: Br on Mo changes places with N(CH3)2 on the Al of Al(N(CH3)2)3.", "about": "One reaction of two uncharged molecules in the gas. The first is a precursor for atomic layer or chemical vapour deposition, a fragment of one or the product of its earlier exchanges, and the other a co-reactant, etchant, by-product or radical that it may meet. Such reactions run where doses overlap, and are only analogues of those on a surface. The reaction was listed by rule, so the same pair may react faster in another way, and its molecules may never have been made. Each is taken as a monomer, though some, such as BH3 and many of Al's, dimerise. Formulas show which atoms are joined, and no multiple bonds.", "method": {"program": "PySCF 2.15.1, in Gaussian basis sets with density fitting. Elements beyond Kr have scalar-relativistic core potentials, and lighter ones no relativity.", "search": "The learned potential OrbMol-v2 searched each molecule's shapes, conformers and spins. It sought the path from random guesses with the bonds half made, and by drawing the free molecules together, and followed each saddle down on both sides. Isomers of one complex are taken to interconvert freely.", "structures": "The lowest few forms of each molecule and the lowest path's saddles were relaxed in ωB97X-D3(BJ), in def2-TZVP with def2-SVP on C and H. So were that path's intermediates, and the reactants' complex and the deepest one where the potential binds them by over 34 kJ/mol, in one whole spin. That functional also gave the harmonic vibrations (by finite differences), the dipoles, the Mayer bond orders and the Hirshfeld charges, whose free atoms are spherical, spin-restricted Hartree–Fock ones. A structure that is marked as repeated is ωB97X-V's instead, as are its vibrations.", "energies": "Single points on those structures in def2-TZVPD, with no counterpoise correction. ωB97M-V is the main method, and each molecule has the spin that is lowest in it. Open shells are unrestricted, and so is a singlet saddle, pair's complex or molecule with a partly filled d shell, where ωB97X-D3(BJ) finds that lower. Those states were tested for stability only in that functional, from which the others start. The d⁰ molecules of Cr, Ru and Os were tested too, unless a doubt says otherwise, but are taken as open shells only where all four functionals prefer that by 8 kJ/mol or more, since exact exchange favours it. Other singlet molecules are restricted and untested. r²SCAN has no exact exchange, and usually puts barriers too low. Spin–orbit coupling is left out, but for the levels of free O, OH and halogen atoms, which are from separate first-order PBE0 runs in our DFT code.", "thermal_terms": "Ideal gases at 1 bar, of rigid rotors with unscaled harmonic vibrations, each in one conformer. The entropy of modes under about 100 cm⁻¹ is damped by Grimme's formula. All the methods share these terms."}, "known_errors": ["Against measurements on small molecules, ωB97M-V missed three of our five marks. Its reaction enthalpies are off by 7 kJ/mol on average (8%) in 27 cases with no transition metal, which passed, and by 20 (24%) in 14 with one, which missed. Its 16 rates of abstraction are off threefold on average, which passed. Its 12 other rates are off twentyfold, and their changes between like cases by 106%, which missed. The worst are its only two of transition metals: Ti(NMe2)4 with NH3 is ten million times too slow, for no known reason, and Fe(CO)4 with H2, which changes spin, 20,000 times too fast. Its 20 activation energies are off by 7 kJ/mol (42%), which missed. In that order CCSD(T), which lacks that Ti case, is off by 6%, 16%, elevenfold, eightfold and 21%. Four more cases have no calculated rate. Nearly all the rates are of silanes and germanes, and none is of Mo, W, Ru, Rh or Ir, nor of an exchange between centres, a silylation, an addition to an oxo or a transfer of O.", "In 47 random cases with a rate, most of them small, a separate search from other random starts gave one over ten times higher in 1 (2%), by 300,000 times, and over ten times lower in 2.", "DFT refines only the potential's lowest saddle for a stage, unless that fails. "], "molecules": {"MoBr4": {"spin": "triplet", "other_spins_over_it_kJ_mol": {"singlet, as one determinant that mixes spins (⟨S²⟩ is 1.00 in ωB97M-V), so the pure spin's gap can be twice this": {"ωB97M-V": 33.7, "PW6B95-D3(BJ)": 31.6, "PBE0-D3(BJ)": 34.6, "r²SCAN-D4": 41.5}}, "reacting_bonds": ["Mo–Br 2.36 Å, order 1.17"], "charges_e": ["Mo +0.49"], "dipole_D": 0.0, "symmetry_number": 12}, "Al(N(CH3)2)3": {"spin": "singlet", "reacting_bonds": ["Al–N 1.78 Å, order 1.11"], "charges_e": ["Al +0.58"], "dipole_D": 0.0, "symmetry_number": 6}, "Mo(N(CH3)2)Br3": {"spin": "triplet", "other_spins_over_it_kJ_mol": {"singlet, as one determinant that mixes spins (⟨S²⟩ is 0.91 in ωB97M-V), so the pure spin's gap can be twice this": {"ωB97M-V": 29.8, "PW6B95-D3(BJ)": 26.3, "PBE0-D3(BJ)": 29.6, "r²SCAN-D4": 35.1}}, "reacting_bonds": ["Mo–N 1.85 Å, order 1.22"], "charges_e": ["Mo +0.53"], "dipole_D": 5.34, "symmetry_number": 1}, "Al(N(CH3)2)2Br": {"spin": "singlet", "reacting_bonds": ["Al–Br 2.26 Å, order 1.12"], "charges_e": ["Al +0.54"], "dipole_D": 2.36, "symmetry_number": 2}}, "reaction_enthalpy_at_298_K_kJ_mol": {"ωB97M-V": -70.2, "PW6B95-D3(BJ)": -60.1, "PBE0-D3(BJ)": -67.9, "r²SCAN-D4": -62.2, "range": "10.1 kJ/mol, 16% of their mean size", "signs": "agree"}, "of_which_zero_point_kJ_mol": 1.0, "reaction_entropy_at_298_K_J_mol_K": 35.8, "ωB97M-V_reaction_free_energy_at_1_bar_kJ_mol": {"100 °C": -83.6, "200 °C": -87.3, "300 °C": -90.9, "400 °C": -94.7}, "paths": [{"whole_spin": "triplet", "tries": 244, "path": "The lowest found, which DFT didn't confirm whole, so it has no rate. A lower one may exist.", "stages": [{"no_saddle_in_DFT": "The potential has one between the reactants' complex and an intermediate with both the old and the new bonds. Its run crashed, or ran out of time or memory."}, {"no_barrier": "On the potential the free products can fall together into an intermediate with both the old and the new bonds with no barrier. ωB97X-D3(BJ) single points at 14 places on that approach, from -22 to -133 kJ/mol over those molecules in their lowest spins, show none over 4 kJ/mol, though one between two of them wouldn't show, and that functional and basis tend to bind more than ωB97M-V does."}], "lowest_complexes_found": [{"what": "the products' complex", "enthalpy_over_the_free_reactants_at_298_K_kJ_mol": {"ωB97M-V": -215.9, "PW6B95-D3(BJ)": -208.1, "PBE0-D3(BJ)": -212.3, "r²SCAN-D4": -193.1, "range": "22.8 kJ/mol, 11% of their mean size", "signs": "agree"}, "entropy_at_298_K_J_mol_K": -205.8, "parting": ["Mo–Br 4.81 Å, order 0.00", "Al–N 1.95 Å, order 0.58"], "forming": ["Mo–N 2.07 Å, order 0.75", "Al–Br 2.29 Å, order 1.11"], "other_bonds_between_the_two": ["Mo–N 2.26 Å, order 0.47"], "charge_on_the_first_reactants_atoms_e": -0.14, "spin_on_them": 1.9}, {"what": "an intermediate with both the old and the new bonds", "enthalpy_over_the_free_reactants_at_298_K_kJ_mol": {"ωB97M-V": -196.4, "PW6B95-D3(BJ)": -190.8, "PBE0-D3(BJ)": -184.6, "r²SCAN-D4": -166.5, "range": "29.9 kJ/mol, 16% of their mean size", "signs": "agree"}, "entropy_at_298_K_J_mol_K": -207.9, "parting": ["Mo–Br 2.72 Å, order 0.57", "Al–N 1.89 Å, order 0.65"], "forming": ["Mo–N 2.26 Å, order 0.50", "Al–Br 2.41 Å, order 0.75"], "other_bonds_between_the_two": ["Mo–N 2.26 Å, order 0.50"], "charge_on_the_first_reactants_atoms_e": -0.13, "spin_on_them": 1.95}]}], "run_times": ["search over shapes, conformers and spins, with the learned potential OrbMol-v2, 3 runs (5 to 20 atoms): 17 to 75 s each on 4 vCPUs (AMD EPYC).", "ωB97X-D3(BJ) relaxations and vibrations, and single points in four functionals, in PySCF, 2 runs (5 to 28 atoms): 1,302 to 6,673 s each on 16 vCPUs (AMD EPYC, Intel Xeon).", "search over shapes, conformers and spins, with the learned potential OrbMol-v2 (28 atoms): 123 s on 16 vCPUs (AMD EPYC).", "ωB97X-D3(BJ) relaxations and vibrations, and single points in four functionals, in PySCF, 2 runs (13 to 20 atoms): 1,232 to 8,044 s each on 8 vCPUs (AMD EPYC).", "search for a reaction's path, with the learned potential OrbMol-v2, 2 runs (33 atoms): 1,320 to 1,777 s each on 16 vCPUs (AMD EPYC, Intel Xeon).", "a saddle search in PySCF, with no result as it passed its time limit: 60,004 s on 32 vCPUs (AMD EPYC).", "a saddle search in PySCF, with no result as it passed its time limit: 60,004 s on 60 vCPUs (Intel Xeon).", "ωB97X-D3(BJ) single points along a path, in PySCF (33 atoms): 6,000 s on 32 vCPUs (AMD EPYC).", "ωB97X-D3(BJ) relaxation of a complex, its vibrations, and single points in four functionals, in PySCF, 2 runs (33 atoms): 29,836 to 31,997 s each on 32 vCPUs (AMD EPYC, Intel Xeon).", "a complex's relaxation in PySCF, with no result as it passed its time limit: 60,004 s on 32 vCPUs (AMD EPYC).", "ωB97X-D3(BJ) relaxation of a complex, its vibrations, and single points in four functionals, in PySCF (33 atoms): 48,210 s on 60 vCPUs (Intel Xeon).", "ωB97X-V relaxation of a complex, its vibrations, and single points in four functionals, in PySCF (33 atoms): 23,145 s on 32 vCPUs (Intel Xeon)."]}